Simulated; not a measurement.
{"series": "Wet etching by two HF, with 3 further water molecules: Si–CH₃, with OH or OSiH₃ on the centre", "what_changes": "the number of OSiH₃ groups on the centre", "about": "These values are gathered from the members' own records, and the series may have further members that aren't given here. A pair of members is compared in the methods that have both. The methods disagree on it if two put it in opposite orders, each by more than any stated margin, and it's otherwise too close to tell if one is within that margin. Signs are counted likewise. A percentage is null where the mean size is within the margin. Agreement between methods doesn't show that they're right.", "quantities": [{"quantity": "the free-energy barrier at 25 °C, in kJ/mol, as the largest rise from the separate reactants, their complex or an intermediate", "methods_and_checks": ["Each cluster is a free molecule, whose name gives the bond that breaks after a dash, or as atoms 1 and 2 of its SMILES, and one step's rate isn't a film's etch rate. The functionals' values are def2-TZVPD single points by PySCF 2.15.1, in SMD water unless another continuum is named, on B3LYP-D4's structures, which a learned potential proposed, and with B3LYP-D4's vibrations. Any CCSD(T) is Psi4 1.11's DLPNO, with MP2's correction to the basis limit and ωB97M-V's solvation. The separate reactants are the cluster alone, and the etchant with its waters, each at 1 mol/L but for water, which is pure. Every method's barrier is along the path whose top is the lowest found by ωB97M-V, though it may start from a minimum beside that path, and every method's highest free energy is on that same path, which needn't be the lowest by the other methods. These calculations missed their check against measurements. ωB97M-V's barriers are 13 kJ/mol (17%) off on average for molecules in water, and order 49 of 53 clearly different pairs rightly, but its differences are about as far off as the measured ones are large. Against films' etch rates it's 27 kJ/mol (30%) off for Si, Ge and their compounds, and 44 (54%) too low for metals' oxides. It orders only 24 of 35 clear pairs of films rightly, and wrongly makes nitride faster than silica in dilute HF, and Ge slower than Si in H₂O₂.", "The etchant's parts start together, and the cost of bringing them together from a dilute bath is left out."], "members": [{"member": "Si(OH)₃–CH₃", "note": "Associative. Its zero leaves out the coming together of HF and HF from a dilute bath, whose free energy is +4 kJ/mol by ωB97M-V at 1 mol/L, from three waters round each.", "ωB97M-V": 167.6, "PBE0-D3(BJ)": 164.4, "r²SCAN-D4": 146.9, "LC-ωPBE-D3(BJ)": 169.6, "CCSD(T)": 179.5, "ωB97M-V in C-PCM": 173.6}, {"member": "Si(OSiH₃)(OH)₂–CH₃", "note": "Associative. Its zero leaves out the coming together of HF and HF from a dilute bath, whose free energy is +4 kJ/mol by ωB97M-V at 1 mol/L, from three waters round each.", "ωB97M-V": 170.9, "PBE0-D3(BJ)": 169.4, "r²SCAN-D4": 151.3, "LC-ωPBE-D3(BJ)": 172.9, "ωB97M-V in C-PCM": 180.1}, {"member": "Si(OSiH₃)₂(OH)–CH₃", "note": "Associative. Its zero leaves out the coming together of HF and HF from a dilute bath, whose free energy is +4 kJ/mol by ωB97M-V at 1 mol/L, from three waters round each.", "ωB97M-V": 175.2, "PBE0-D3(BJ)": 173.8, "r²SCAN-D4": 155.1, "LC-ωPBE-D3(BJ)": 177.4, "ωB97M-V in C-PCM": 184.2}, {"member": "Si(OSiH₃)₃–CH₃", "note": "Associative. Its zero leaves out the coming together of HF and HF from a dilute bath, whose free energy is +4 kJ/mol by ωB97M-V at 1 mol/L, from three waters round each.", "ωB97M-V": 177.0, "PBE0-D3(BJ)": 179.3, "r²SCAN-D4": 159.0, "LC-ωPBE-D3(BJ)": 181.7, "ωB97M-V in C-PCM": 190.5}], "agreement": {"margin": 4.0, "all methods": {"on_each_member's_sign": {"agree": 4, "disagree": 0}, "on_each_pair's_order": {"agree": 3, "disagree": 0, "too_close_to_tell": 3}}, "PBE0-D3(BJ) against ωB97M-V": {"on_each_member's_sign": {"agree": 4, "disagree": 0}, "on_each_pair's_order": {"agree": 4, "disagree": 0, "too_close_to_tell": 2}, "mean_difference": -0.95, "mean_absolute_difference_as_percent_of_the_mean_size": 1.2, "mean_absolute_difference_in_changes_between_members_as_percent_of_their_mean_size": 51.1}, "r²SCAN-D4 against ωB97M-V": {"on_each_member's_sign": {"agree": 4, "disagree": 0}, "on_each_pair's_order": {"agree": 3, "disagree": 0, "too_close_to_tell": 3}, "mean_difference": -19.6, "mean_absolute_difference_as_percent_of_the_mean_size": 11.4, "mean_absolute_difference_in_changes_between_members_as_percent_of_their_mean_size": 26.5}, "LC-ωPBE-D3(BJ) against ωB97M-V": {"on_each_member's_sign": {"agree": 4, "disagree": 0}, "on_each_pair's_order": {"agree": 4, "disagree": 0, "too_close_to_tell": 2}, "mean_difference": 2.73, "mean_absolute_difference_as_percent_of_the_mean_size": 1.6, "mean_absolute_difference_in_changes_between_members_as_percent_of_their_mean_size": 25.5}, "ωB97M-V in C-PCM against ωB97M-V": {"on_each_member's_sign": {"agree": 4, "disagree": 0}, "on_each_pair's_order": {"agree": 4, "disagree": 0, "too_close_to_tell": 2}, "mean_difference": 9.42, "mean_absolute_difference_as_percent_of_the_mean_size": 5.5, "mean_absolute_difference_in_changes_between_members_as_percent_of_their_mean_size": 69.8}}}, {"quantity": "the path's highest free energy above the separate reactants at 25 °C, in kJ/mol", "methods_and_checks": ["Each cluster is a free molecule, whose name gives the bond that breaks after a dash, or as atoms 1 and 2 of its SMILES, and one step's rate isn't a film's etch rate. The functionals' values are def2-TZVPD single points by PySCF 2.15.1, in SMD water unless another continuum is named, on B3LYP-D4's structures, which a learned potential proposed, and with B3LYP-D4's vibrations. Any CCSD(T) is Psi4 1.11's DLPNO, with MP2's correction to the basis limit and ωB97M-V's solvation. The separate reactants are the cluster alone, and the etchant with its waters, each at 1 mol/L but for water, which is pure. Every method's barrier is along the path whose top is the lowest found by ωB97M-V, though it may start from a minimum beside that path, and every method's highest free energy is on that same path, which needn't be the lowest by the other methods. These calculations missed their check against measurements. ωB97M-V's barriers are 13 kJ/mol (17%) off on average for molecules in water, and order 49 of 53 clearly different pairs rightly, but its differences are about as far off as the measured ones are large. Against films' etch rates it's 27 kJ/mol (30%) off for Si, Ge and their compounds, and 44 (54%) too low for metals' oxides. It orders only 24 of 35 clear pairs of films rightly, and wrongly makes nitride faster than silica in dilute HF, and Ge slower than Si in H₂O₂.", "The etchant's parts start together, and the cost of bringing them together from a dilute bath is left out."], "members": [{"member": "Si(OH)₃–CH₃", "ωB97M-V": 167.6, "PBE0-D3(BJ)": 164.4, "r²SCAN-D4": 146.9, "LC-ωPBE-D3(BJ)": 169.6, "CCSD(T)": 179.5, "ωB97M-V in C-PCM": 173.6}, {"member": "Si(OSiH₃)(OH)₂–CH₃", "ωB97M-V": 170.9, "PBE0-D3(BJ)": 169.4, "r²SCAN-D4": 151.3, "LC-ωPBE-D3(BJ)": 172.9, "ωB97M-V in C-PCM": 180.1}, {"member": "Si(OSiH₃)₂(OH)–CH₃", "ωB97M-V": 175.2, "PBE0-D3(BJ)": 173.8, "r²SCAN-D4": 155.1, "LC-ωPBE-D3(BJ)": 177.4, "ωB97M-V in C-PCM": 184.2}, {"member": "Si(OSiH₃)₃–CH₃", "ωB97M-V": 177.0, "PBE0-D3(BJ)": 179.3, "r²SCAN-D4": 159.0, "LC-ωPBE-D3(BJ)": 181.7, "ωB97M-V in C-PCM": 190.5}], "agreement": {"margin": 4.0, "all methods": {"on_each_member's_sign": {"agree": 4, "disagree": 0}, "on_each_pair's_order": {"agree": 3, "disagree": 0, "too_close_to_tell": 3}}, "PBE0-D3(BJ) against ωB97M-V": {"on_each_member's_sign": {"agree": 4, "disagree": 0}, "on_each_pair's_order": {"agree": 4, "disagree": 0, "too_close_to_tell": 2}, "mean_difference": -0.95, "mean_absolute_difference_as_percent_of_the_mean_size": 1.2, "mean_absolute_difference_in_changes_between_members_as_percent_of_their_mean_size": 51.1}, "r²SCAN-D4 against ωB97M-V": {"on_each_member's_sign": {"agree": 4, "disagree": 0}, "on_each_pair's_order": {"agree": 3, "disagree": 0, "too_close_to_tell": 3}, "mean_difference": -19.6, "mean_absolute_difference_as_percent_of_the_mean_size": 11.4, "mean_absolute_difference_in_changes_between_members_as_percent_of_their_mean_size": 26.5}, "LC-ωPBE-D3(BJ) against ωB97M-V": {"on_each_member's_sign": {"agree": 4, "disagree": 0}, "on_each_pair's_order": {"agree": 4, "disagree": 0, "too_close_to_tell": 2}, "mean_difference": 2.73, "mean_absolute_difference_as_percent_of_the_mean_size": 1.6, "mean_absolute_difference_in_changes_between_members_as_percent_of_their_mean_size": 25.5}, "ωB97M-V in C-PCM against ωB97M-V": {"on_each_member's_sign": {"agree": 4, "disagree": 0}, "on_each_pair's_order": {"agree": 4, "disagree": 0, "too_close_to_tell": 2}, "mean_difference": 9.42, "mean_absolute_difference_as_percent_of_the_mean_size": 5.5, "mean_absolute_difference_in_changes_between_members_as_percent_of_their_mean_size": 69.8}}}]}